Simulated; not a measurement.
{"series": "Selective deposition: MoO₂Cl₂ [dichlorodioxomolybdenum] on a layer of each inhibitor on bare Ir(111)", "what_changes": "the inhibitor", "about": "These values are gathered from the members' own records, and the series may have further members that aren't given here. A pair of members is compared in the methods that have both. The methods disagree on it if two put it in opposite orders, each by more than any stated margin, and it's otherwise too close to tell if one is within that margin. Signs are counted likewise. A percentage is null where the mean size is within the margin. Agreement between methods doesn't show that they're right.", "quantities": [{"quantity": "the whole precursor's adsorption energy on the full layer, in eV", "methods_and_checks": ["Plane-wave PAW DFT on slabs in the DFT code. Learned potentials proposed the structures, r²SCAN+rVV10 converged them, and any other method is a single point on those. Energies have no zero-point terms. Each member has the fastest of its searched reactions, by transition-state theory at 250 °C and 10 Pa, so the sort can change along the series. A product can fall back until its by-product leaves, or until a further step uses it up, which is assumed to take a second. An H atom that splits off an arriving molecule on a metal is assumed not to return. The layer is one packing in a small periodic cell, on an ideal slab, and a missing molecule repeats in every cell. A real layer has a range of gaps, and boundaries and dirt, and can spread aside to make room. A co-reactant can also change it, as by hydrolysing a silane's remaining ligands. So these numbers don't say whether a real film grows. No barrier in a layer has been checked against a measurement. Forty cases on layers were searched again, from another seed and with twice the effort. In r²SCAN+rVV10, 76 bound states moved by 0.06 eV on average (5% of the binding), and three were lower by 0.2 to 0.9 eV. 126 reactions' tops moved by 0.15 eV (13% of their mean distance from the gas's level): 12 were lower by 0.2 to 1.3 eV, and 14 higher by 0.2 to 1.0. So the fastest rate at 250 °C moved over a hundredfold on 17 of 75 faces. Both searches share their potentials and their rules for sites, and can miss the same path. These are calculated steps on ideal slabs, and no forecast of whether or where a film grows, even where the methods agree. A rule that we built on such steps called 22 of 50 published cases of selective deposition rightly (44%), where always saying “no selectivity” gets 25."], "members": [{"member": "BuSH [butanethiol]", "r²SCAN+rVV10": -0.64, "rev-vdW-DF2": -0.51, "optB88-vdW": -0.7}, {"member": "SiMe₃(NMe₂) [(dimethylamino)trimethylsilane]", "r²SCAN+rVV10": -1.01, "rev-vdW-DF2": -0.59, "optB88-vdW": -0.8}, {"member": "aniline", "r²SCAN+rVV10": -2.86, "rev-vdW-DF2": -2.29, "optB88-vdW": -2.33}], "agreement": {"margin": 0.1, "all methods": {"on_each_member's_sign": {"agree": 3, "disagree": 0}, "on_each_pair's_order": {"agree": 2, "disagree": 0, "too_close_to_tell": 1}}, "rev-vdW-DF2 against r²SCAN+rVV10": {"on_each_member's_sign": {"agree": 3, "disagree": 0}, "on_each_pair's_order": {"agree": 2, "disagree": 0, "too_close_to_tell": 1}, "mean_difference": 0.373, "mean_absolute_difference_as_percent_of_the_mean_size": 24.8, "mean_absolute_difference_in_changes_between_members_as_percent_of_their_mean_size": 19.8}, "optB88-vdW against r²SCAN+rVV10": {"on_each_member's_sign": {"agree": 3, "disagree": 0}, "on_each_pair's_order": {"agree": 2, "disagree": 0, "too_close_to_tell": 1}, "mean_difference": 0.227, "mean_absolute_difference_as_percent_of_the_mean_size": 17.7, "mean_absolute_difference_in_changes_between_members_as_percent_of_their_mean_size": 26.6}}}, {"quantity": "the energy of the fastest reaction's top on the full layer, from the reactants, in eV", "methods_and_checks": ["Plane-wave PAW DFT on slabs in the DFT code. Learned potentials proposed the structures, r²SCAN+rVV10 converged them, and any other method is a single point on those. Energies have no zero-point terms. Each member has the fastest of its searched reactions, by transition-state theory at 250 °C and 10 Pa, so the sort can change along the series. A product can fall back until its by-product leaves, or until a further step uses it up, which is assumed to take a second. An H atom that splits off an arriving molecule on a metal is assumed not to return. The layer is one packing in a small periodic cell, on an ideal slab, and a missing molecule repeats in every cell. A real layer has a range of gaps, and boundaries and dirt, and can spread aside to make room. A co-reactant can also change it, as by hydrolysing a silane's remaining ligands. So these numbers don't say whether a real film grows. No barrier in a layer has been checked against a measurement. Forty cases on layers were searched again, from another seed and with twice the effort. In r²SCAN+rVV10, 76 bound states moved by 0.06 eV on average (5% of the binding), and three were lower by 0.2 to 0.9 eV. 126 reactions' tops moved by 0.15 eV (13% of their mean distance from the gas's level): 12 were lower by 0.2 to 1.3 eV, and 14 higher by 0.2 to 1.0. So the fastest rate at 250 °C moved over a hundredfold on 17 of 75 faces. Both searches share their potentials and their rules for sites, and can miss the same path. These are calculated steps on ideal slabs, and no forecast of whether or where a film grows, even where the methods agree. A rule that we built on such steps called 22 of 50 published cases of selective deposition rightly (44%), where always saying “no selectivity” gets 25."], "members": [{"member": "BuSH [butanethiol]", "note": "[C₄H₉S]* + MoO₂Cl₂ → Cl* + [C₄H₉S]MoO₂Cl, where the inhibitor's group is in square brackets. Its top is a constrained structure, and no saddle.", "r²SCAN+rVV10": 1.47, "rev-vdW-DF2": 2.0, "optB88-vdW": 1.84}, {"member": "SiMe₃(NMe₂) [(dimethylamino)trimethylsilane]", "note": "MoO₂Cl₂ → MoO₂Cl* + Cl*. Its top is a constrained structure, and no saddle. Somewhere on its path inhibitors have moved across the face, with no barrier calculated for that.", "r²SCAN+rVV10": -0.29, "rev-vdW-DF2": -0.06, "optB88-vdW": -0.28}, {"member": "aniline", "note": "MoO₂Cl₂ → its products* (Mo–Cl parted). It's taken to have no barrier, which DFT didn't test."}], "agreement": {"margin": 0.1, "all methods": {"on_each_member's_sign": {"agree": 1, "disagree": 0, "too_close_to_tell": 1}, "on_each_pair's_order": {"agree": 1, "disagree": 0}}, "rev-vdW-DF2 against r²SCAN+rVV10": {"on_each_member's_sign": {"agree": 1, "disagree": 0, "too_close_to_tell": 1}, "on_each_pair's_order": {"agree": 1, "disagree": 0}, "mean_difference": 0.38, "mean_absolute_difference_as_percent_of_the_mean_size": 43.2, "mean_absolute_difference_in_changes_between_members_as_percent_of_their_mean_size": 17.0}, "optB88-vdW against r²SCAN+rVV10": {"on_each_member's_sign": {"agree": 2, "disagree": 0}, "on_each_pair's_order": {"agree": 1, "disagree": 0}, "mean_difference": 0.19, "mean_absolute_difference_as_percent_of_the_mean_size": 21.6, "mean_absolute_difference_in_changes_between_members_as_percent_of_their_mean_size": 20.5}}}, {"quantity": "the whole precursor's adsorption energy on the layer with one molecule missing, in eV", "methods_and_checks": ["Plane-wave PAW DFT on slabs in the DFT code. Learned potentials proposed the structures, r²SCAN+rVV10 converged them, and any other method is a single point on those. Energies have no zero-point terms. Each member has the fastest of its searched reactions, by transition-state theory at 250 °C and 10 Pa, so the sort can change along the series. A product can fall back until its by-product leaves, or until a further step uses it up, which is assumed to take a second. An H atom that splits off an arriving molecule on a metal is assumed not to return. The layer is one packing in a small periodic cell, on an ideal slab, and a missing molecule repeats in every cell. A real layer has a range of gaps, and boundaries and dirt, and can spread aside to make room. A co-reactant can also change it, as by hydrolysing a silane's remaining ligands. So these numbers don't say whether a real film grows. No barrier in a layer has been checked against a measurement. Forty cases on layers were searched again, from another seed and with twice the effort. In r²SCAN+rVV10, 76 bound states moved by 0.06 eV on average (5% of the binding), and three were lower by 0.2 to 0.9 eV. 126 reactions' tops moved by 0.15 eV (13% of their mean distance from the gas's level): 12 were lower by 0.2 to 1.3 eV, and 14 higher by 0.2 to 1.0. So the fastest rate at 250 °C moved over a hundredfold on 17 of 75 faces. Both searches share their potentials and their rules for sites, and can miss the same path. These are calculated steps on ideal slabs, and no forecast of whether or where a film grows, even where the methods agree. A rule that we built on such steps called 22 of 50 published cases of selective deposition rightly (44%), where always saying “no selectivity” gets 25."], "members": [{"member": "BuSH [butanethiol]", "note": "It's held by a transfer of charge, with no bond, and so this depends on its coverage.", "r²SCAN+rVV10": -1.1, "rev-vdW-DF2": -0.81, "optB88-vdW": -1.11}, {"member": "SiMe₃(NMe₂) [(dimethylamino)trimethylsilane]", "r²SCAN+rVV10": -2.59, "rev-vdW-DF2": -2.04, "optB88-vdW": -2.07}, {"member": "aniline", "note": "The full layer's own pose binds less well without the missing molecule.", "r²SCAN+rVV10": -2.65, "rev-vdW-DF2": -2.09, "optB88-vdW": -2.09}], "agreement": {"margin": 0.1, "all methods": {"on_each_member's_sign": {"agree": 3, "disagree": 0}, "on_each_pair's_order": {"agree": 2, "disagree": 0, "too_close_to_tell": 1}}, "rev-vdW-DF2 against r²SCAN+rVV10": {"on_each_member's_sign": {"agree": 3, "disagree": 0}, "on_each_pair's_order": {"agree": 2, "disagree": 0, "too_close_to_tell": 1}, "mean_difference": 0.467, "mean_absolute_difference_as_percent_of_the_mean_size": 22.1, "mean_absolute_difference_in_changes_between_members_as_percent_of_their_mean_size": 17.4}, "optB88-vdW against r²SCAN+rVV10": {"on_each_member's_sign": {"agree": 3, "disagree": 0}, "on_each_pair's_order": {"agree": 2, "disagree": 0, "too_close_to_tell": 1}, "mean_difference": 0.357, "mean_absolute_difference_as_percent_of_the_mean_size": 17.2, "mean_absolute_difference_in_changes_between_members_as_percent_of_their_mean_size": 36.8}}}, {"quantity": "the energy of the fastest reaction's top on the layer with one molecule missing, from the reactants, in eV", "methods_and_checks": ["Plane-wave PAW DFT on slabs in the DFT code. Learned potentials proposed the structures, r²SCAN+rVV10 converged them, and any other method is a single point on those. Energies have no zero-point terms. Each member has the fastest of its searched reactions, by transition-state theory at 250 °C and 10 Pa, so the sort can change along the series. A product can fall back until its by-product leaves, or until a further step uses it up, which is assumed to take a second. An H atom that splits off an arriving molecule on a metal is assumed not to return. The layer is one packing in a small periodic cell, on an ideal slab, and a missing molecule repeats in every cell. A real layer has a range of gaps, and boundaries and dirt, and can spread aside to make room. A co-reactant can also change it, as by hydrolysing a silane's remaining ligands. So these numbers don't say whether a real film grows. No barrier in a layer has been checked against a measurement. Forty cases on layers were searched again, from another seed and with twice the effort. In r²SCAN+rVV10, 76 bound states moved by 0.06 eV on average (5% of the binding), and three were lower by 0.2 to 0.9 eV. 126 reactions' tops moved by 0.15 eV (13% of their mean distance from the gas's level): 12 were lower by 0.2 to 1.3 eV, and 14 higher by 0.2 to 1.0. So the fastest rate at 250 °C moved over a hundredfold on 17 of 75 faces. Both searches share their potentials and their rules for sites, and can miss the same path. These are calculated steps on ideal slabs, and no forecast of whether or where a film grows, even where the methods agree. A rule that we built on such steps called 22 of 50 published cases of selective deposition rightly (44%), where always saying “no selectivity” gets 25."], "members": [{"member": "BuSH [butanethiol]", "note": "MoO₂Cl₂ → MoO₂Cl* + Cl*. Its top is a constrained structure, and no saddle.", "r²SCAN+rVV10": -0.47, "rev-vdW-DF2": -0.26, "optB88-vdW": -0.59}, {"member": "SiMe₃(NMe₂) [(dimethylamino)trimethylsilane]", "note": "MoO₂Cl₂ → MoO₂Cl* + Cl*.", "r²SCAN+rVV10": -2.62, "rev-vdW-DF2": -2.04, "optB88-vdW": -2.08}, {"member": "aniline", "note": "MoO₂Cl₂ → MoO₂Cl* + Cl*.", "r²SCAN+rVV10": -2.1, "rev-vdW-DF2": -1.61, "optB88-vdW": -1.62}], "agreement": {"margin": 0.1, "all methods": {"on_each_member's_sign": {"agree": 3, "disagree": 0}, "on_each_pair's_order": {"agree": 3, "disagree": 0}}, "rev-vdW-DF2 against r²SCAN+rVV10": {"on_each_member's_sign": {"agree": 3, "disagree": 0}, "on_each_pair's_order": {"agree": 3, "disagree": 0}, "mean_difference": 0.427, "mean_absolute_difference_as_percent_of_the_mean_size": 24.7, "mean_absolute_difference_in_changes_between_members_as_percent_of_their_mean_size": 17.2}, "optB88-vdW against r²SCAN+rVV10": {"on_each_member's_sign": {"agree": 3, "disagree": 0}, "on_each_pair's_order": {"agree": 3, "disagree": 0}, "mean_difference": 0.3, "mean_absolute_difference_as_percent_of_the_mean_size": 22.0, "mean_absolute_difference_in_changes_between_members_as_percent_of_their_mean_size": 30.7}}}]}